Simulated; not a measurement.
{"series": "Local modes of Cl_Se–H_i(0) across hosts", "what_changes": "the host", "about": "These values are gathered from the members' own records, and the series may have further members that aren't given here. A pair of members is compared in the methods that have both. The methods disagree on it if two put it in opposite orders, each by more than any stated margin, and it's otherwise too close to tell if one is within that margin. Signs are counted likewise. A percentage is null where the mean size is within the margin. Agreement between methods doesn't show that they're right.", "quantities": [{"quantity": "the harmonic wavenumber of the highest local vibrational mode of the defect's light atoms and their neighbours, in cm⁻¹", "methods_and_checks": ["Plane-wave PAW DFT in VASP, by finite displacements, in cells of 64 to 224 sites. Each method relaxes the defect itself, on one fixed lattice. A mode counts as local only outside the host's phonon bands, so a defect with none may still vibrate faster than one whose mode lies in a gap between them. Another method's value is for the mode that is highest in r²SCAN, though it may not be that method's own highest. It's r²SCAN's value times their ratio, which may be from a smaller cell or fewer k-points. A small v is a vacancy. For modes of H, r²SCAN passed a check against 43 measured lines, mostly stretches, in Si, Ge, III–V and II–VI compounds and oxides. Taking the anharmonic fundamental where one is given, it was 3.3% off on average and 12% at worst, and its changes between defects in one host were 15% off, with the right sign in all 61 that were over 3%. Ten of those stretches have only a harmonic value, which was 5% too high on average. With the same anharmonic shifts, HSE06 was about 4% off (mostly too high), PBEsol 6% (mostly too low) and RPBE 3%."], "members": [{"member": "bulk 2H-WSe₂", "note": "In r²SCAN it lies 657% above the host's phonon bands. The light atom with the largest share is H (100%), which is nearest to W at 1.62 Å and Cl at 1.91 Å.", "r²SCAN": 2369.0, "HSE06": 2394.0, "PBEsol": 2257.0, "RPBE": 2299.0}, {"member": "zinc-blende ZnSe", "note": "In r²SCAN it lies 553% above the host's phonon bands. The light atom with the largest share is H (99%), which is nearest to Zn at 1.69 Å and Zn at 1.69 Å.", "r²SCAN": 1622.0, "HSE06": 1623.0, "PBEsol": 1558.0, "RPBE": 1608.0}], "agreement": {"margin": 10.0, "all methods": {"on_each_member's_sign": {"agree": 2, "disagree": 0}, "on_each_pair's_order": {"agree": 1, "disagree": 0}}, "HSE06 against r²SCAN": {"on_each_member's_sign": {"agree": 2, "disagree": 0}, "on_each_pair's_order": {"agree": 1, "disagree": 0}, "mean_difference": 13.0, "mean_absolute_difference_as_percent_of_the_mean_size": 0.7, "mean_absolute_difference_in_changes_between_members_as_percent_of_their_mean_size": 3.2}, "PBEsol against r²SCAN": {"on_each_member's_sign": {"agree": 2, "disagree": 0}, "on_each_pair's_order": {"agree": 1, "disagree": 0}, "mean_difference": -88.0, "mean_absolute_difference_as_percent_of_the_mean_size": 4.4, "mean_absolute_difference_in_changes_between_members_as_percent_of_their_mean_size": 6.4}, "RPBE against r²SCAN": {"on_each_member's_sign": {"agree": 2, "disagree": 0}, "on_each_pair's_order": {"agree": 1, "disagree": 0}, "mean_difference": -42.0, "mean_absolute_difference_as_percent_of_the_mean_size": 2.1, "mean_absolute_difference_in_changes_between_members_as_percent_of_their_mean_size": 7.5}}}]}